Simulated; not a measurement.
{"formula": "PaUS4", "space_group": "I4_1/amd", "property": "Bader charges", "method": {"name": "r²SCAN, with Bader's analysis of the density", "program": "our DFT code", "known_error": "In our tests on over 100 crystals, our DFT code's and VASP's mean charges of an element differed by 0.01 e in the median, and by about 0.3 e at most, in perchlorates, where our DFT code's match a calculation with all the electrons."}, "notes": ["A Bader charge is not an oxidation state: in a salt it's usually smaller, and in an alloy it also counts how the atoms share the space.", "Our own script averages the atoms' charges, and gives any maximum of the density on a bond between two like atoms of a non-metal or metalloid to those atoms.", "Electrons between the atoms, as in an electride, count as an atom's unless the density has a maximum there.", "The values leave out spin–orbit coupling.", "The remaining notes are on the crystal's structure and ground state.", "Few compounds of Pa have been made, so a missing competing phase is likelier than usual.", "A partly filled 5f shell has several states in r²SCAN, and a calculation can end in one that is up to 0.1 eV per atom above the lowest, with another gap and another ranking of the magnetic orders.", "The ground state's moments on protactinium and uranium are the spins alone, without the orbital moments that spin–orbit coupling brings. The real moments on protactinium and uranium, and their order, may be quite different, or they may vanish.", "r²SCAN puts the filled 5f levels of protactinium and uranium too high and the empty ones too low, which can close a gap, and then makes its magnetic order unreliable.", "r²SCAN can give a metal moments that are too large, or that the real one lacks, and can choose the wrong order."], "structure": {"origin_choice": 2, "cell": {"a": 6.538, "c": 13.036}, "sites": [["Pa", "4a", 0, 0.75, 0.125], ["U", "4b", 0, 0.25, 0.375], ["S", "16f", 0.2425, 0, 0]], "relaxed_in": "r²SCAN", "starting_structure": "a guess, made by putting other elements into another crystal's structure, and relaxing or resizing it with learned potentials"}, "values": {"mean_charges_e": {"Pa": 2.34, "U": 2.06, "S": -1.1}, "mean_basin_volumes_Å3": {"Pa": 18.9, "U": 19.8, "S": 25.1}}, "ground_state": {"method": "r²SCAN", "program": "our DFT code", "energy_above_hull_meV_per_atom": 0, "magnetic_order": "ferromagnetic"}, "notes_on_the_results": {"notes": ["The remaining notes are on the crystal's structure and ground state.", "Spin–orbit coupling takes the ground state's density of states at the Fermi level from 0.57 to 0.70 per eV per atom."]}, "run_times": {"this_property": ["Our DFT code, r²SCAN single point with Bader charges (12 atoms, 320 k-points, spin-polarised): 4.3 min on 16 vCPUs (Intel Xeon)."]}}